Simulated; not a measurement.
{"material": "P4₂/nmc ZrO₂(001) on P3₁21 Te(10-10)", "family": "junctions of semiconductors and insulators", "design": {"substrate": "Te", "film": "ZrO2 P4_2/nmc", "fit": 1}, "method": "One abrupt interface between two stoichiometric slabs in vacuum, at 0 K, with the film strained to the substrate. Indices are on the axes of each space group's standard setting. Each crystal was relaxed beforehand in r²SCAN+rVV10 in VASP. The learned potential PET-MAD ranked its faces and endings, and with D3 chose the arrangement, and but for magnetic metals and some other magnets set the film's thinning and inner displacements and each slab's far face, which DFT holds as they are. r²SCAN+rVV10 in our DFT code (PAW, 480 eV, dipole correction) relaxed up to 6 Å on each side of the interface, and the same atoms of each slab alone, for up to three pairs of endings. The values are those of the pair with the highest work of separation less the cost of its two cuts, which is the potential's less what the bare slabs gain in DFT. Band edges are those of the unstrained bulk crystals in HSE06, plus any spin–orbit shift from r²SCAN in VASP, lined up by the atoms' potentials in each slab's middle, and followed to the interface along any field there.", "check_against_measurements": {"summary": "The valence offsets were compared with published measurements on 103 pairs, whatever face was measured, and the conduction offsets on 40, many of them derived from measured gaps. They were 0.91 and 0.93 eV off (root mean square). Half of the valence offsets were within 0.38 eV, but 19 missed by over 1 eV, and the worst by 3.9 eV. Sorted afterwards, those with a face that is said to be made neutral by a partly filled plane, or with a warning of a field, did no better than predicting no change, and those with a gap of over 6 eV were about 1.2 eV off. The work and the dipole are unchecked. About a fifth of the library was added after this comparison: most of its magnets, ordered alloys and semimetals, every crystal of over 24 atoms, and those with Pr, Nd or a noble gas.", "properties": {"valence offset": {"bar": "missed, with a mean error in a change of 0.92 eV, against a bar of 0.35 and 1.76 for predicting no change", "least_change_taken_as_resolved": "0.95 eV"}, "conduction offset": {"bar": "missed, with a mean error in a change of 0.70 eV, against a bar of 0.35 and 1.42 for predicting no change", "least_change_taken_as_resolved": "0.95 eV"}}}, "warnings": ["Nothing tests how far the two crystals would react in time, or whether this interface could be grown. Other faces, endings or oxygen contents can give very different values."], "substrate": {"formula": "Te", "space_group": "P3_121", "lattice_lengths_A": [4.467, 4.467, 5.95], "face": "(10-10)", "cells_in_the_ending": 1, "outer_planes_before_relaxing": "Te, Te at 1.0 Å, Te at 2.1 Å", "hse06_gap_eV": 0.41, "r2scan_rvv10_gap_without_spin_orbit_coupling_eV": 0.34, "spin_orbit_coupling_included": true, "bare_ionisation_energy_eV": 4.7, "bare_electron_affinity_eV": 4.29}, "film": {"formula": "ZrO2", "space_group": "P4_2/nmc", "lattice_lengths_A": [3.596, 3.596, 5.201], "face": "(001)", "cells_in_the_ending": 1, "outer_planes_before_relaxing": "O, Zr at 1.0 Å, O at 2.1 Å, O at 2.6 Å", "on_the_relaxed_bare_face": "each element's outermost atom lies at a depth of 0.0 Å for O and 0.8 Å for Zr", "note": "The lattice lengths are the unstrained crystal's, and the bare levels the strained film's.", "hse06_gap_eV": 5.69, "r2scan_rvv10_gap_without_spin_orbit_coupling_eV": 4.58, "spin_orbit_coupling_included": true, "bare_ionisation_energy_eV": 8.68, "bare_electron_affinity_eV": 2.99}, "fit": "6 cells of ZrO₂(001) on 3 of Te(10-10), with [100] along [1-21-3], in 79.7 Å² and 180 atoms; the film is strained by +4.9% and −2.0% in the plane and +0.0% along its normal", "values": {"valence_offset_eV": -3.48, "conduction_offset_eV": 1.8, "work_of_separation_J_per_m2": 0.34, "shortest_distance_across_A": 2.85, "interface_dipole_eV": 0.51, "alignment": "straddling (type I), with the lower conduction edge in Te and the higher valence edge in Te"}, "standard_errors": {}, "definitions": {"valence_offset_eV": "The film's valence edge less the substrate's.", "conduction_offset_eV": "The film's conduction edge less the substrate's.", "work_of_separation_J_per_m2": "The energy to part the interface into two relaxed slabs, with the film still strained.", "shortest_distance_across_A": "The shortest distance between an atom of the substrate and one of the film.", "interface_dipole_eV": "How far joining raises the film's levels against the substrate's, from where a common vacuum level puts them."}, "search": ["the learned potential PET-MAD, with D3's dispersion, relaxed 32 placings, and has a work of separation of 0.39 J/m² for this one", "Te ends, before relaxing and in one cell of its face, in Te, Te at 1.0 Å, Te at 2.1 Å", "ZrO₂ ends, before relaxing and in one cell of its face, in O, Zr at 1.0 Å, O at 2.1 Å, O at 2.6 Å"], "other_endings": [], "bonding": "shortest distance across 2.85 Å (O–Te, the film's atom first); contacts within 1.17 times their covalent radii and 0.7 Å of both atoms' shortest: Zr–Te 3.8 per nm² at 3.37–3.46 Å", "structure": {"cell_A": [[4.467, 5.95, 0.0], [-8.933, 5.95, 0.0], [0.0, 0.0, 56.0]], "symbols": "Te Te Te Te Te Te Te Te Te Te Te Te Te Te Te Te Te Te Te Te Te Te Te Te Te Te Te Te Te Te Te Te Te Te Te Te Te Te Te Te Te Te Te Te Te Te Te Te Te Te Te Te Te Te O Zr O O Zr O O Zr O O Zr O O Zr O O Zr O O Zr O O Zr O O Zr O O Zr O O Zr O O Zr O O Zr O O Zr O O Zr O O Zr O O Zr O O Zr O O Zr O O Zr O O Zr O O Zr O O Zr O O Zr O O Zr O O Zr O O Zr O O Zr O O Zr O O Zr O O Zr O O Zr O O Zr O O Zr O O Zr O O Zr O O Zr O O Zr O O Zr O O Zr O O Zr O O Zr O", "substrate_atoms": 54, "positions_from_the_learned_potential_A": [[-1.72, 5.84, 7.43], [-3.4, 7.85, 8.35], [-1.65, 9.83, 9.46], [-3.89, 5.94, 11.35], [-1.18, 7.93, 12.37], [-3.87, 9.92, 13.39], [-1.64, 5.95, 15.21], [-3.42, 7.93, 16.23], [-1.64, 9.92, 17.26], [-3.87, 5.95, 19.08], [-1.18, 7.93, 20.1], [-3.87, 9.92, 21.13], [-1.64, 5.95, 22.94], [-3.42, 7.93, 23.97], [-1.63, 9.91, 24.99], [-3.86, 6.11, 26.88], [-1.12, 8.07, 28.19], [-4.08, 9.94, 28.81], [-6.18, 5.84, 7.43], [1.07, 1.9, 8.35], [2.82, 3.88, 9.46], [-8.36, 5.94, 11.35], [-5.65, 7.93, 12.37], [0.59, 3.97, 13.39], [-6.11, 5.95, 15.21], [1.05, 1.98, 16.23], [2.83, 3.97, 17.26], [-8.34, 5.95, 19.08], [-5.65, 7.93, 20.1], [0.59, 3.97, 21.13], [-6.11, 5.95, 22.94], [1.05, 1.98, 23.97], [2.79, 3.98, 25.0], [-8.41, 5.96, 26.8], [-5.82, 7.94, 27.91], [0.44, 3.74, 28.8], [2.75, 5.84, 7.43], [1.07, 7.85, 8.35], [-1.65, 3.88, 9.46], [0.57, 5.94, 11.35], [-1.18, 1.98, 12.37], [-3.87, 3.97, 13.39], [2.83, 5.95, 15.21], [1.05, 7.93, 16.23], [-1.64, 3.97, 17.26], [0.59, 5.95, 19.08], [-1.18, 1.98, 20.1], [-3.87, 3.97, 21.13], [2.83, 5.95, 22.94], [1.05, 7.93, 23.97], [-1.65, 3.97, 24.99], [0.43, 5.96, 27.04], [-1.35, 1.89, 27.77], [-3.69, 4.19, 28.87], [-3.71, 10.91, 48.57], [-2.22, 9.91, 47.61], [-3.33, 8.42, 46.74], [-3.71, 10.91, 45.95], [-4.85, 9.43, 45.03], [-3.34, 8.46, 44.03], [-3.7, 10.94, 43.38], [-2.22, 9.94, 42.38], [-3.34, 8.45, 41.39], [-3.71, 10.93, 40.8], [-4.83, 9.44, 39.81], [-3.33, 8.46, 38.77], [-3.71, 10.93, 38.21], [-2.22, 9.94, 37.18], [-3.32, 8.44, 36.21], [-3.72, 10.89, 35.54], [-4.88, 9.45, 34.62], [-3.56, 8.19, 33.66], [-4.22, 10.45, 32.74], [-2.96, 9.13, 31.82], [-4.08, 7.72, 30.94], [-0.73, 8.92, 48.57], [0.76, 7.93, 47.61], [-0.36, 6.44, 46.74], [-0.74, 8.92, 45.95], [-1.87, 7.44, 45.03], [-0.36, 6.47, 44.03], [-0.72, 8.96, 43.38], [0.76, 7.96, 42.38], [-0.36, 6.47, 41.39], [-0.73, 8.95, 40.8], [-1.85, 7.46, 39.81], [-0.36, 6.47, 38.77], [-0.73, 8.95, 38.21], [0.76, 7.96, 37.18], [-0.35, 6.47, 36.22], [-0.73, 8.93, 35.51], [-1.85, 7.5, 34.62], [-0.52, 6.21, 33.71], [-1.23, 8.38, 32.63], [0.14, 7.09, 31.89], [-0.95, 5.69, 31.03], [2.25, 6.94, 48.57], [3.74, 5.95, 47.61], [2.62, 4.46, 46.74], [2.24, 6.94, 45.95], [1.11, 5.46, 45.03], [2.62, 4.49, 44.03], [2.26, 6.98, 43.38], [3.74, 5.97, 42.38], [2.62, 4.49, 41.39], [2.25, 6.96, 40.8], [1.13, 5.48, 39.81], [2.62, 4.49, 38.77], [2.25, 6.97, 38.21], [3.74, 5.97, 37.18], [2.64, 4.47, 36.2], [2.25, 6.94, 35.61], [1.14, 5.48, 34.67], [2.21, 3.98, 33.73], [1.89, 6.53, 32.9], [3.6, 5.99, 31.91], [2.34, 4.51, 31.07], [-5.94, 7.93, 48.57], [-4.45, 6.94, 47.61], [-5.57, 5.45, 46.74], [-5.95, 7.93, 45.95], [-7.08, 6.45, 45.03], [-5.57, 5.48, 44.03], [-5.93, 7.97, 43.38], [-4.45, 6.96, 42.38], [-5.57, 5.48, 41.39], [-5.94, 7.96, 40.8], [-7.06, 6.47, 39.81], [-5.57, 5.48, 38.77], [-5.94, 7.96, 38.21], [-4.45, 6.96, 37.18], [-5.55, 5.46, 36.21], [-5.94, 7.9, 35.56], [-7.1, 6.48, 34.61], [-5.8, 5.21, 33.66], [-6.38, 7.49, 32.74], [-5.19, 6.14, 31.79], [-6.36, 4.76, 30.97], [-2.96, 5.95, 48.57], [-1.47, 4.95, 47.61], [-2.59, 3.47, 46.74], [-2.97, 5.95, 45.95], [-4.1, 4.47, 45.03], [-2.59, 3.5, 44.03], [-2.96, 5.99, 43.38], [-1.48, 4.98, 42.38], [-2.59, 3.49, 41.39], [-2.96, 5.97, 40.8], [-4.08, 4.48, 39.81], [-2.59, 3.5, 38.77], [-2.96, 5.98, 38.21], [-1.48, 4.98, 37.18], [-2.6, 3.5, 36.21], [-2.96, 5.96, 35.51], [-4.09, 4.52, 34.61], [-2.77, 3.24, 33.68], [-3.49, 5.38, 32.61], [-2.09, 4.14, 31.84], [-3.06, 2.57, 31.0], [0.01, 3.96, 48.57], [1.5, 2.97, 47.61], [0.39, 1.48, 46.74], [0.01, 3.96, 45.95], [-1.12, 2.48, 45.03], [0.39, 1.52, 44.03], [0.02, 4.0, 43.38], [1.5, 3.0, 42.38], [0.39, 1.51, 41.39], [0.01, 3.99, 40.8], [-1.1, 2.5, 39.81], [0.39, 1.51, 38.77], [0.01, 3.99, 38.21], [1.5, 3.0, 37.18], [0.42, 1.5, 36.2], [-0.01, 3.96, 35.6], [-1.11, 2.5, 34.65], [0.04, 1.07, 33.68], [-0.39, 3.56, 32.83], [1.36, 3.0, 31.95], [0.21, 1.46, 31.0]], "relaxed_positions_A": [[-1.72, 5.84, 7.43], [-3.4, 7.85, 8.35], [-1.65, 9.83, 9.46], [-3.89, 5.94, 11.35], [-1.18, 7.93, 12.37], [-3.87, 9.92, 13.39], [-1.64, 5.95, 15.21], [-3.42, 7.93, 16.23], [-1.64, 9.92, 17.26], [-3.87, 5.95, 19.08], [-1.18, 7.93, 20.1], [-3.87, 9.92, 21.13], [-1.64, 5.95, 22.94], [-3.42, 7.93, 23.97], [-1.62, 9.94, 24.97], [-3.86, 6.09, 26.83], [-1.23, 8.08, 28.09], [-4.08, 9.95, 28.73], [-6.18, 5.84, 7.43], [1.07, 1.9, 8.35], [2.82, 3.88, 9.46], [-8.36, 5.94, 11.35], [-5.65, 7.93, 12.37], [0.59, 3.97, 13.39], [-6.11, 5.95, 15.21], [1.05, 1.98, 16.23], [2.83, 3.97, 17.26], [-8.34, 5.95, 19.08], [-5.65, 7.93, 20.1], [0.59, 3.97, 21.13], [-6.11, 5.95, 22.94], [1.05, 1.98, 23.97], [2.81, 4.0, 24.98], [-8.38, 5.96, 26.75], [-5.86, 7.94, 27.81], [0.4, 3.77, 28.73], [2.75, 5.84, 7.43], [1.07, 7.85, 8.35], [-1.65, 3.88, 9.46], [0.57, 5.94, 11.35], [-1.18, 1.98, 12.37], [-3.87, 3.97, 13.39], [2.83, 5.95, 15.21], [1.05, 7.93, 16.23], [-1.64, 3.97, 17.26], [0.59, 5.95, 19.08], [-1.18, 1.98, 20.1], [-3.87, 3.97, 21.13], [2.83, 5.95, 22.94], [1.05, 7.93, 23.97], [-1.64, 3.97, 24.97], [0.45, 5.96, 27.01], [-1.39, 1.87, 27.7], [-3.74, 4.14, 28.79], [-3.69, 10.89, 48.55], [-2.2, 9.89, 47.6], [-3.32, 8.41, 46.72], [-3.69, 10.89, 45.93], [-4.83, 9.41, 45.02], [-3.32, 8.44, 44.01], [-3.68, 10.92, 43.37], [-2.2, 9.92, 42.36], [-3.32, 8.43, 41.37], [-3.69, 10.91, 40.79], [-4.81, 9.42, 39.79], [-3.32, 8.44, 38.76], [-3.69, 10.91, 38.2], [-2.2, 9.92, 37.16], [-3.3, 8.42, 36.2], [-3.72, 10.87, 35.54], [-4.88, 9.43, 34.59], [-3.55, 8.18, 33.65], [-4.22, 10.45, 32.74], [-2.96, 9.12, 31.8], [-4.09, 7.71, 30.95], [-0.71, 8.9, 48.55], [0.78, 7.91, 47.6], [-0.34, 6.42, 46.72], [-0.72, 8.9, 45.93], [-1.85, 7.42, 45.02], [-0.34, 6.45, 44.01], [-0.7, 8.94, 43.37], [0.78, 7.94, 42.36], [-0.34, 6.45, 41.37], [-0.71, 8.93, 40.79], [-1.83, 7.44, 39.79], [-0.34, 6.45, 38.76], [-0.71, 8.93, 38.2], [0.78, 7.94, 37.16], [-0.35, 6.46, 36.21], [-0.73, 8.92, 35.5], [-1.85, 7.48, 34.59], [-0.52, 6.2, 33.7], [-1.23, 8.35, 32.61], [0.16, 7.07, 31.88], [-0.92, 5.65, 31.03], [2.27, 6.92, 48.55], [3.76, 5.93, 47.6], [2.64, 4.44, 46.72], [2.26, 6.92, 45.93], [1.13, 5.44, 45.02], [2.64, 4.47, 44.01], [2.27, 6.96, 43.37], [3.75, 5.95, 42.36], [2.64, 4.47, 41.37], [2.27, 6.94, 40.79], [1.15, 5.46, 39.79], [2.64, 4.47, 38.76], [2.27, 6.95, 38.2], [3.75, 5.95, 37.16], [2.65, 4.46, 36.19], [2.24, 6.93, 35.61], [1.14, 5.46, 34.66], [2.2, 3.96, 33.73], [1.9, 6.5, 32.91], [3.62, 5.99, 31.9], [2.36, 4.52, 31.07], [-5.92, 7.91, 48.55], [-4.43, 6.92, 47.6], [-5.55, 5.43, 46.72], [-5.93, 7.91, 45.93], [-7.06, 6.43, 45.02], [-5.55, 5.46, 44.01], [-5.92, 7.95, 43.37], [-4.44, 6.94, 42.36], [-5.55, 5.46, 41.37], [-5.92, 7.94, 40.79], [-7.04, 6.45, 39.79], [-5.55, 5.46, 38.76], [-5.92, 7.94, 38.2], [-4.44, 6.94, 37.16], [-5.54, 5.44, 36.2], [-5.93, 7.89, 35.55], [-7.1, 6.46, 34.6], [-5.79, 5.2, 33.65], [-6.39, 7.48, 32.74], [-5.18, 6.14, 31.78], [-6.36, 4.76, 30.98], [-2.95, 5.93, 48.55], [-1.46, 4.93, 47.6], [-2.57, 3.45, 46.72], [-2.95, 5.93, 45.93], [-4.08, 4.45, 45.02], [-2.57, 3.48, 44.01], [-2.94, 5.97, 43.37], [-1.46, 4.96, 42.36], [-2.57, 3.47, 41.37], [-2.95, 5.95, 40.79], [-4.06, 4.46, 39.79], [-2.57, 3.48, 38.76], [-2.94, 5.96, 38.2], [-1.46, 4.96, 37.16], [-2.6, 3.49, 36.2], [-2.96, 5.95, 35.49], [-4.08, 4.5, 34.59], [-2.76, 3.22, 33.67], [-3.48, 5.35, 32.61], [-2.07, 4.11, 31.82], [-3.02, 2.52, 31.01], [0.03, 3.94, 48.55], [1.52, 2.95, 47.6], [0.41, 1.46, 46.72], [0.03, 3.95, 45.93], [-1.11, 2.46, 45.02], [0.4, 1.5, 44.01], [0.04, 3.98, 43.37], [1.52, 2.98, 42.36], [0.4, 1.49, 41.37], [0.03, 3.97, 40.79], [-1.09, 2.48, 39.79], [0.41, 1.49, 38.76], [0.03, 3.97, 38.2], [1.52, 2.98, 37.16], [0.43, 1.49, 36.19], [-0.02, 3.95, 35.6], [-1.11, 2.48, 34.64], [0.03, 1.04, 33.69], [-0.38, 3.54, 32.84], [1.37, 3.0, 31.93], [0.23, 1.47, 31.01]], "largest_force_eV_per_A": 0.064}, "run_times": ["structure search with the learned potential PET-MAD and D3 (180 atoms): 453 s on 16 vCPUs (AMD EPYC).", "r²SCAN+rVV10 potentials and edges of a bulk crystal in our DFT code, 2 runs (3 to 6 atoms): 4 s each on 16 vCPUs (AMD EPYC).", "HSE06 band edges of a bulk crystal in our DFT code, 2 runs (3 to 6 atoms): 6 to 7 s each on 16 vCPUs (AMD EPYC).", "r²SCAN+rVV10 relaxation of a slab in our DFT code, 3 runs (54 to 180 atoms): 56 to 678 s each on 16 vCPUs (AMD EPYC).", "r²SCAN+rVV10 single point of a slab in our DFT code, 3 runs (54 to 180 atoms): 38 to 362 s each on 16 vCPUs (AMD EPYC)."]}